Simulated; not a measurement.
{"formula": "CsZrSe2F", "space_group": "P2_1/m", "property": "band gap", "method": {"name": "HSE06, without phonons or spin–orbit coupling, but for the values that name the coupling", "program": "dft", "known_error": "In our tests on 150 semiconductors to which it gave 1 to 4 eV, HSE06 missed the measured gap by 0.3 eV on average, and was up to about 1 eV too narrow in ionic ones."}, "notes": ["In our tests on 16 gaps under 4 eV, HSE06 with the coupling was 0.2 eV narrower than measured on average, and it can be 1 eV narrower in an ionic crystal.", "Coordinates of k are in the reciprocal axes of the conventional cell."], "caution": "The crystal's structure or ground state is in some doubt; see the notes after the results.", "structure": {"cell": {"a": 8.321, "b": 3.911, "c": 9.213, "beta": 109.92}, "sites": [["Cs", "2e", 0.1646, 0.25, 0.2861], ["Zr", "2e", 0.3475, 0.25, 0.8135], ["Se", "2e", 0.6194, 0.25, 0.3659], ["Se", "2e", 0.6895, 0.25, 0.9866], ["F", "2e", 0.0934, 0.25, 0.7238]], "relaxed_in": "r²SCAN+rVV10", "starting_structure": "a guess, made by putting other elements into another crystal's structure, and relaxing or resizing it with learned potentials"}, "values": {"band_gap_eV": 2.05, "gap_type": "indirect, but nearly direct", "valence_top_at": "Γ", "conduction_bottom_at": "zone-boundary point k = (0, 0, 0.5)", "least_direct_gap_eV": 2.08, "least_direct_gap_at": "Γ", "band_gap_with_spin_orbit_eV": 1.98}, "ground_state": {"method": "r²SCAN+rVV10", "program": "dft", "energy_above_hull_meV_per_atom": 0, "band_gap_eV": 1.6, "magnetic_order": "none"}, "notes_on_the_results": {"notes": ["The gap with spin–orbit coupling is HSE06's, less the 0.07 eV that the coupling takes from the gap in r²SCAN on this structure.", "The remaining notes are on the crystal's structure and ground state.", "The crystal's relaxation moved far from the starting structure."]}, "run_times": {"this_property": ["HSE06 single point with band energies (10 atoms, 48 k-points, bands at 3 k-points): 25 s on 16 vCPUs (Intel Xeon).", "r²SCAN single point, 2 runs (10 atoms): 13 s (36 k-points) and 31 s (144 k-points) on 4 vCPUs (Intel Xeon).", "r²SCAN single point with band energies (10 atoms, 36 k-points, bands at 89 k-points): 11 s on 16 vCPUs (Intel Xeon).", "r²SCAN single point with band energies (10 atoms, 36 k-points, bands at 41 k-points): 37 s on 4 vCPUs (Intel Xeon).", "r²SCAN+SOC single point with band energies (10 atoms, 36 k-points, with a search for the band edges over many further k-points): 7 s on 16 vCPUs (AMD EPYC).", "Together these used 17 vCPU-minutes.", "Of these, the runs added for a study of the band edges with spin–orbit coupling (methods run: r²SCAN, r²SCAN+SOC) used 10 vCPU-minutes.", "A calculation may also rest on runs that weren't added for it."]}}